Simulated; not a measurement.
{"property": "ideal tensile strength", "host": "LiF", "host_structure": "rock-salt", "load": "tension along [1 0 0]", "series": ["Ideal strengths of rock-salt LiF", "The ideal strength of rock-salt crystals in tension along [1 0 0]"], "definition": "The crystal is stretched along [1 0 0], which is z, with its atoms and the other five stresses relaxed. The x axis is along [0 1 0]. The ideal strength is the first peak of the true stress against the engineering strain, along a path that keeps the cell's periodicity and the symmetry that the load leaves. It is an upper bound for a crystal with no defects, and real ones usually fail far below it.", "method": "r²SCAN, PBEsol and RPBE each relaxed the crystal and followed its own path, in VASP 6.6.1 (a patched build), in a cell of 2 atoms with 1,000 k-points and Gaussian smearing of 0.07 eV. All values are from plane waves to 600 eV and the PAW datasets Li_sv_GW and F_GW_new. Stresses were corrected for the basis's Pulay stress. An optimiser of ours relaxed whatever the load's symmetry leaves free, until what was left should change the stress by about 1% or 0.02 GPa, though a point, even the peak, can be some 6% high where the crystal is about to give way. The highest point was then nudged, within that symmetry, and relaxed again more tightly. A fall of under 2% or 0.03 GPa isn't counted as a peak. The peak is the highest calculated point, so its strain can be off by half a step, and its stress can be about 2% low. HSE06 is a single point at r²SCAN's peak, on 343 k-points. Its stress is the slope of its energy along that path, with r²SCAN's change to the finer mesh added, so it only estimates its own peak. The runs had no spin. r²SCAN's path was tested near its highest stress, and further back if it was unstable there. The test took the phonons by finite displacements (Phonopy), at the 16 wavevectors of a supercell of 32 atoms with 27 k-points, and long waves in every direction from the elastic constants under that stress. It misses instabilities at other wavevectors, and any that has healed by that strain. Wavevectors are in the conventional cell's reciprocal vectors. A long wave's stiffness isn't given where a phonon at Γ is imaginary. Gaps are those on the k-mesh. There is no spin–orbit coupling, zero-point motion or temperature.", "known_errors": "On the cases calculated so far, the main method missed its check against published measurements, most of them taken from abstracts or at second hand: the limit in tension should be at least the strength of the best whiskers, nanowires and sheets, and was 2.4 times that at the median of 31 axes. But it was over 10% below in 5, mostly fcc metals along [1 1 0], whose measurements are themselves doubtful. Over all, the order was right in 84% of the pairs whose measurements differ by over 30%. In a sample of cases, a finer k-mesh with less smearing moved most peaks by under 1%, but several metals' by up to 7%. Where a curve pauses, the mesh can also decide whether that pause counts as the first peak, and so change the value severalfold. Single points in a second code, our DFT code, on the same structures gave most peak stresses within 2%, and all over 1 GPa within 6%. Where PBEsol's peak was estimated in the same way as HSE06's, as a test, it missed that functional's own by 1% at the median, but by over 10% in a few cases.", "peak_stress_GPa": {"r2SCAN": 7.7, "PBEsol": 6.47, "RPBE": 3.38, "HSE06": 5.84}, "strain_at_the_peak_percent": {"r2SCAN": 17.5, "PBEsol": 17.5, "RPBE": 15.0}, "how_the_path_ends": {"r2SCAN, PBEsol and RPBE": "The stress passes through a smooth peak."}, "earlier_instability": "In r²SCAN the path becomes unstable at about 8.5% strain and 6.13 GPa, which is 80% of its highest stress, by a soft phonon at Γ. Beyond that the crystal would leave this path. It may fail there, or turn into a less symmetric form that carries more, which wasn't followed.", "peak_stress_over_modulus_under_this_load_r2SCAN": 0.065, "unstrained_crystal": {"space_group": "Fm-3m (225)", "conventional_cell_to_which_the_indices_refer": {"r2SCAN": {"a_ang": 3.989}, "PBEsol": {"a_ang": 4.008}, "RPBE": {"a_ang": 4.152}}, "modulus_under_this_load_from_the_elastic_constants_r2SCAN_GPa": 119, "the_same_from_a_parabola_through_the_path's_first_three_points_r2SCAN_GPa": 122, "structure_r2SCAN": {"cell_ang": [[1.995, 1.995, 0.0], [0.0, 1.995, 1.995], [1.995, 0.0, 1.995]], "atoms_ang": ["Li 0.000 0.000 0.000", "F 1.995 1.995 1.995"]}}, "path_r2SCAN": {"columns": ["strain_percent", "stress_GPa", "energy_meV_per_atom", "volume_change_percent", "strain_along_x_percent", "strain_along_y_percent", "the_Li–F_bond_that_stretches_most_ang", "gap_eV"], "rows": ["0.0 | 0.0 | 0.0 | 0.0 | 0.0 | 0.0 | 1.995 | 10.31", "1.0 | 1.15 | 0.2 | 0.5 | -0.2 | -0.2 | 2.015 | 10.25", "2.5 | 2.67 | 1.5 | 1.2 | -0.6 | -0.6 | 2.045 | 10.15", "5.0 | 4.55 | 5.8 | 2.6 | -1.2 | -1.2 | 2.094 | 9.98", "7.5 | 5.79 | 12.0 | 4.0 | -1.6 | -1.6 | 2.144 | 9.82", "10.0 | 6.67 | 19.3 | 5.6 | -2.0 | -2.0 | 2.194 | 9.66", "12.5 | 7.38 | 27.7 | 7.2 | -2.4 | -2.4 | 2.244 | 9.51", "15.0 | 7.55 | 36.5 | 8.8 | -2.7 | -2.7 | 2.294 | 9.36", "17.5 | 7.7 | 45.4 | 10.6 | -3.0 | -3.0 | 2.344 | 9.22", "20.0 | 7.68 | 54.3 | 12.4 | -3.2 | -3.2 | 2.394 | 9.07", "22.5 | 7.43 | 63.1 | 14.2 | -3.4 | -3.4 | 2.444 | 8.9"]}, "path_PBEsol_strain_percent_and_stress_GPa": "0.0 -0.01; 1.0 0.98; 2.5 2.23; 5.0 3.84; 7.5 4.96; 10.0 5.7; 12.5 6.15; 15.0 6.4; 17.5 6.47; 20.0 6.41; 22.5 6.26", "path_RPBE_strain_percent_and_stress_GPa": "0.0 -0.02; 1.0 0.57; 2.5 1.31; 5.0 2.2; 7.5 2.8; 10.0 3.17; 10.6 3.23; 11.2 3.27; 11.9 3.31; 12.5 3.35; 13.8 3.38; 14.4 3.38; 15.0 3.38; 17.5 3.34; 20.0 3.21", "at_the_highest_stress_r2SCAN": {"space_group": "I4/mmm (139)", "stresses_xx_yy_zz_yz_xz_xy_GPa_tension_positive": [-0.01, -0.01, 7.7, 0.0, 0.0, 0.0], "bonds_in_the_cell_with_their_lengths_unstrained_and_here_ang": ["2 Li–F: 1.99 to 2.34", "4 Li–F: 1.99 to 1.93"], "structure": {"cell_ang": [[1.935, 1.935, 0.0], [0.0, 1.935, 2.344], [1.935, 0.0, 2.344]], "atoms_ang": ["Li 0.000 0.000 0.000", "F 1.935 1.935 2.344"]}}, "gaps_there_on_HSE06's_mesh_eV": {"HSE06": 10.54, "r2SCAN": 9.22}, "run_times": ["r²SCAN relaxation of the crystal, in VASP (2 atoms): 60 s on 16 vCPUs (AMD EPYC).", "r²SCAN relaxations along the path, in VASP (2 atoms): 305 s on 16 vCPUs (AMD EPYC).", "HSE06 single point at the peak, in VASP (2 atoms): 83 s on 32 vCPUs (Intel Xeon).", "r²SCAN single point at the peak, in VASP (2 atoms): 12 s on 16 vCPUs (Intel Xeon).", "r²SCAN phonons and stiffness of the unstrained crystal, in VASP (32 atoms): 266 s on 32 vCPUs (Intel Xeon).", "r²SCAN phonons and stiffness of the strained crystal, in VASP, 4 runs (32 atoms): 280 to 308 s each on 32 vCPUs (AMD EPYC, Intel Xeon).", "PBEsol relaxation of the crystal, in VASP (2 atoms): 10 s on 16 vCPUs (AMD EPYC).", "PBEsol relaxations along the path, in VASP (2 atoms): 56 s on 16 vCPUs (Intel Xeon).", "RPBE relaxation of the crystal, in VASP (2 atoms): 12 s on 16 vCPUs (AMD EPYC).", "RPBE relaxations along the path, in VASP (2 atoms): 87 s on 16 vCPUs (AMD EPYC)."]}